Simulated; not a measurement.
{"formula": "Mn6GeSi", "space_group": "P4/mmm", "property": "plasma frequency and Fermi velocity", "method": {"name": "r²SCAN", "program": "The DFT code and BoltzTraP2 26.3.1", "known_error": "In our tests on 28 metals, its plasma frequencies missed the measured ones by 13% in the median and were mostly too high, most of all in the magnets Fe and FeSn, at 1.7 and 2.6 times the measured."}, "notes": ["BoltzTraP2 interpolated the bands from 192 irreducible k-points. The sums over the Fermi surface are at 300 K, without spin–orbit coupling. The plasma frequency is Drude's, unscreened. All electrons are taken to have one mean free path λ, which isn't calculated. Correlations that make electrons heavier are left out.", "These are the figures of the magnetic order that is given, and can change much with that order.", "The remaining notes are on the crystal's structure and ground state.", "A non-collinear magnetic order, of which none was calculated, may be lower.", "r²SCAN can give a metal moments that are too large, or that the real one lacks, and can choose the wrong order.", "r²SCAN's large moments on Mn made several metals' volumes over 5% too large in our tests."], "caution": "The crystal's structure or ground state is in some doubt; see the notes after the results.", "values": {"plasma_frequency_eV": 1.83, "rms_fermi_velocity_1e5_m_per_s": 1.88, "resistivity_times_mean_free_path_1e-16_ohm_m2": 30.0, "lowest_plasma_frequency_eV": 1.76, "highest_plasma_frequency_eV": 1.86, "resistivity_times_mean_free_path_along_best_axis_1e-16_ohm_m2": 30.0, "resistivity_times_mean_free_path_along_worst_axis_1e-16_ohm_m2": 30.1, "spin_polarisation_of_current_percent": -37}, "structure": {"cell": {"a": 3.786, "c": 7.393}, "sites": [["Mn", "1a", 0, 0, 0], ["Mn", "1b", 0, 0, 0.5], ["Mn", "4i", 0, 0.5, 0.2584], ["Ge", "1c", 0.5, 0.5, 0], ["Si", "1d", 0.5, 0.5, 0.5]], "relaxed_in": "r²SCAN", "starting_structure": "a guess, made by putting other elements into another crystal's structure, and relaxing or resizing it with learned potentials"}, "ground_state": {"method": "r²SCAN", "program": "dft", "energy_above_hull_meV_per_atom": 37, "magnetic_order": "ferrimagnetic", "kind_of_order_is_decided_in_this_method": false}, "notes_on_the_results": {"notes": ["The plasma frequency is 1.86 eV in the ab plane and 1.76 along c, with a root mean square of 1.83.", "The resistivity times λ is 30.0 × 10⁻¹⁶ Ω m² in the ab plane and 30.1 along c, with a harmonic mean of 30.0.", "The mean plasma frequency is 1.03 eV for the majority spin and 1.52 eV for the minority spin, which add in squares. In these sums the two spins have 0.22 and 0.27 states per eV and atom, with root-mean-square velocities of 1.57 and 2.09 × 10⁵ m/s. With one relaxation time, the current's spin polarisation is 37%, in favour of the minority spin.", "The remaining notes are on the crystal's structure and ground state.", "Learned potentials relaxed some other structures of this formula and put them higher, and DFT didn't calculate them, so one may still be lower.", "The magnetic order is undecided, since the lowest states are too close to rank with confidence.", "In its magnetic order, a distortion shifts atoms by up to 0.08 Å, which is averaged out in the structure that is given."]}, "run_times": {"this_property": ["r²SCAN single point with band energies, 3 runs (8 atoms, 968 k-points, spin-polarised): from 16 s (bands at 75 k-points) to 24 s (bands at 320 k-points) on 16 vCPUs (AMD EPYC), summing to 59 s.", "BoltzTraP2, band interpolation and Boltzmann transport, 2 runs (8 atoms, 10 bands): 5 s (75 irreducible k-points) and 6 s (192 irreducible k-points) on 4 vCPUs (AMD EPYC).", "Together these used 16 vCPU-minutes."]}}